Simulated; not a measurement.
{"material": "P-6m2 NbN(10-10) on Pnna GeAsSe(001)", "family": "metals on semiconductors and insulators", "design": {"substrate": "GeAsSe", "film": "NbN P-6m2", "fit": 1}, "method": "One abrupt interface between two stoichiometric slabs in vacuum, at 0 K, with the film strained to the substrate. Indices are on the axes of each space group's standard setting. Each crystal was relaxed beforehand in r²SCAN+rVV10 in VASP. The learned potential PET-MAD ranked its faces and endings, and with D3 chose the arrangement, and but for magnetic metals and some other magnets set the film's thinning and inner displacements and each slab's far face, which DFT holds as they are. r²SCAN+rVV10 in our DFT code (PAW, 480 eV, dipole correction) relaxed up to 6 Å on each side of the interface, and the same atoms of each slab alone, for up to three pairs of endings. The values are those of the pair with the highest work of separation less the cost of its two cuts, which is the potential's less what the bare slabs gain in DFT. Band edges are those of the unstrained bulk crystals in HSE06, plus any spin–orbit shift from r²SCAN in VASP, lined up by the atoms' potentials in each slab's middle, and followed to the interface along any field there.", "check_against_measurements": {"summary": "The barriers were compared with published measurements on 249 pairs, whatever face was measured and with a pair's two barriers related by its measured gap, and were 0.45 eV off for electrons and 0.53 for holes (root mean square), with the largest misses on wide gaps. Their differences between two substrates under one metal beat predicting none, though for electrons only narrowly without the gaps of over 5 eV, but those between two metals on one substrate didn't: they were 0.44 eV off against 0.38, though 70% of those measured at 0.2 eV or more had the right sign. The works were compared with those of 62 pairs, mostly from liquid drops on ceramics or glass and then raised by 28% (the median by which the solid metals' calculated surface energies exceed their liquids' measured surface tensions), and were 0.76 J/m² too high on average, most of all on nitrides, SiC and diamond, and their differences were worse than predicting none (1.04 against 0.54 J/m²). The dipole is unchecked. Where two metals' barriers were calculated to differ by 0.65 eV or more, the measured difference was typically a third of that, so a ranking of metals is the calculation's, and may not hold in real contacts. The 25 electron barriers that were calculated at 0.6 eV or less, with 1.5 eV or more for holes, were 0.5 eV too low on average. About a fifth of the library was added after this comparison: most of its magnets, ordered alloys and semimetals, every crystal of over 24 atoms, and those with Pr, Nd or a noble gas. Eleven electron barriers with those metals, seven of them Cr's, were then 0.77 eV off, or 0.43 without Cr on BN, which was 2.2 eV too low. Three more were stopped unfinished.", "properties": {"electron barrier": {"bar": "missed, with an error in a change of substrate of 0.63 eV, against a bar of 0.40 and 1.31 for predicting no change", "least_change_taken_as_resolved": "0.65 eV"}, "hole barrier": {"bar": "missed, with an error in a change of substrate of 0.80 eV, against a bar of 0.40 and 1.71 for predicting no change", "least_change_taken_as_resolved": "0.8 eV"}}, "failed": {"a barrier's change between two metals on one substrate": "an error of 0.44 eV, against a bar of 0.40 and 0.38 for predicting no change", "work of separation": "an error in a change of 1.04 J/m², against a bar of 0.45 and 0.54 for predicting no change"}}, "warnings": ["Nothing tests how far the two crystals would react in time, or whether this interface could be grown. Other faces, endings or oxygen contents can give very different values."], "caution": "Some of these results are doubtful; see the notes after them.", "substrate": {"formula": "GeAsSe", "space_group": "Pnna", "lattice_lengths_A": [5.091, 10.189, 11.843], "face": "(001)", "cells_in_the_ending": 1, "outer_planes_before_relaxing": "As₂Se₂, Ge₃ at 1.6 Å, Ge at 1.8 Å", "on_the_relaxed_bare_face": "each element's outermost atom lies at a depth of 0.0 Å for Se, 0.3 Å for As and 1.5 Å for Ge", "hse06_gap_eV": 2.28, "r2scan_rvv10_gap_without_spin_orbit_coupling_eV": 1.83, "spin_orbit_coupling_included": true, "bare_ionisation_energy_eV": 6.04, "bare_electron_affinity_eV": 3.76}, "film": {"formula": "NbN", "space_group": "P-6m2", "lattice_lengths_A": [2.948, 2.948, 2.873], "face": "(10-10)", "cells_in_the_ending": 1, "outer_planes_before_relaxing": "N, Nb at 0.9 Å, N at 2.6 Å", "on_the_relaxed_bare_face": "each element's outermost atom lies at a depth of 0.0 Å for N and 0.6 Å for Nb", "note": "The lattice lengths are the unstrained crystal's, and the bare levels the strained film's.", "bare_work_function_eV": 5.51}, "fit": "13 cells of NbN(10-10) on 2 of GeAsSe(001), with [2-429] along [100], in 103.7 Å² and 226 atoms; the film is strained by −1.7% and −4.2% in the plane and +1.7% along its normal", "values": {"electron_barrier_eV": 1.72, "hole_barrier_eV": 0.56, "work_of_separation_J_per_m2": 0.32, "shortest_distance_across_A": 3.15, "interface_dipole_eV": 0.03}, "standard_errors": {}, "definitions": {"electron_barrier_eV": "The substrate's conduction edge less the Fermi level.", "hole_barrier_eV": "The Fermi level less the substrate's valence edge.", "work_of_separation_J_per_m2": "The energy to part the interface into two relaxed slabs, with the film still strained.", "shortest_distance_across_A": "The shortest distance between an atom of the substrate and one of the film.", "interface_dipole_eV": "How far joining raises the film's levels against the substrate's, from where a common vacuum level puts them."}, "search": ["the learned potential PET-MAD, with D3's dispersion, relaxed 30 placings, and has a work of separation of 0.31 J/m² for this one", "GeAsSe ends, before relaxing and in one cell of its face, in As₂Se₂, Ge₃ at 1.6 Å, Ge at 1.8 Å", "NbN ends, before relaxing and in one cell of its face, in N, Nb at 0.9 Å, N at 2.6 Å"], "other_endings": [], "bonding": "shortest distance across 3.15 Å (N–Se, the film's atom first); contacts within 1.17 times their covalent radii and 0.7 Å of both atoms' shortest: none", "structure": {"cell_A": [[10.182, 0.0, 0.0], [0.0, 10.189, 0.0], [0.0, 0.0, 50.4]], "symbols": "Se Se As As Ge Ge Ge Ge As As Se Se Se Se As As Ge Ge Ge Ge As As Se Se Se Se As As Ge Ge Ge Ge As As Se Se Se Se As As Ge Ge Ge Ge As As Se Se Se Se As As Ge Ge Ge Ge As As Se Se Se Se As As Ge Ge Ge Ge As As Se Se Se Se As As Ge Ge Ge Ge As As Se Se Se Se As As Ge Ge Ge Ge As As Se Se Nb N Nb N Nb N Nb N Nb N Nb N Nb N Nb N Nb N Nb N Nb N Nb N Nb N Nb N Nb N Nb N Nb N Nb N Nb N Nb N Nb N Nb N Nb N Nb N Nb N Nb N Nb N Nb N Nb N Nb N Nb N Nb N Nb N Nb N Nb N Nb N Nb N Nb N Nb N Nb N Nb N Nb N Nb N Nb N Nb N Nb N Nb N Nb N Nb N Nb N Nb N Nb N Nb N Nb N Nb N Nb N Nb N Nb N Nb N Nb N Nb N Nb N Nb N Nb N Nb N", "substrate_atoms": 96, "positions_from_the_learned_potential_A": [[4.74, 1.58, 7.63], [2.9, 8.61, 7.63], [0.4, 5.96, 7.91], [2.15, 4.23, 7.91], [3.82, 10.19, 9.11], [1.52, 7.64, 9.31], [1.03, 2.56, 9.31], [3.82, 5.1, 9.51], [0.41, 9.31, 10.71], [2.15, 0.88, 10.71], [4.72, 3.49, 10.99], [2.92, 6.7, 10.99], [0.36, 6.69, 13.61], [2.18, 3.5, 13.61], [4.69, 0.87, 13.84], [2.95, 9.32, 13.84], [1.27, 5.09, 15.1], [3.6, 2.55, 15.27], [4.04, 7.64, 15.27], [1.27, 0.0, 15.45], [4.69, 4.22, 16.7], [2.95, 5.97, 16.7], [0.36, 8.6, 16.93], [2.18, 1.59, 16.93], [4.73, 1.59, 19.53], [2.91, 8.6, 19.53], [0.4, 5.97, 19.77], [2.15, 4.22, 19.77], [3.82, 0.0, 21.02], [1.5, 7.64, 21.19], [1.05, 2.55, 21.19], [3.82, 5.09, 21.37], [0.4, 9.32, 22.62], [2.15, 0.87, 22.62], [4.73, 3.5, 22.85], [2.91, 6.69, 22.85], [0.33, 6.67, 25.44], [2.2, 3.53, 25.44], [4.7, 0.91, 25.71], [2.97, 9.33, 25.67], [1.27, 5.1, 26.92], [3.58, 2.58, 27.13], [4.04, 7.66, 27.13], [1.27, 0.0, 27.24], [4.63, 4.25, 28.6], [2.9, 6.02, 28.54], [0.41, 8.6, 28.74], [2.13, 1.59, 28.74], [9.83, 1.58, 7.63], [7.99, 8.61, 7.63], [5.49, 5.96, 7.91], [7.24, 4.23, 7.91], [8.91, 10.19, 9.11], [6.61, 7.64, 9.31], [6.12, 2.56, 9.31], [8.91, 5.1, 9.51], [5.5, 9.31, 10.71], [7.24, 0.88, 10.71], [9.81, 3.49, 10.99], [8.02, 6.7, 10.99], [5.46, 6.69, 13.61], [7.27, 3.5, 13.61], [9.78, 0.87, 13.84], [8.04, 9.32, 13.84], [6.36, 5.09, 15.1], [8.69, 2.55, 15.27], [9.13, 7.64, 15.27], [6.36, 0.0, 15.45], [9.78, 4.22, 16.7], [8.04, 5.97, 16.7], [5.46, 8.6, 16.93], [7.27, 1.59, 16.93], [9.82, 1.59, 19.53], [8.0, 8.6, 19.53], [5.49, 5.97, 19.77], [7.24, 4.22, 19.77], [8.91, 0.0, 21.02], [6.59, 7.64, 21.19], [6.14, 2.55, 21.19], [8.91, 5.09, 21.37], [5.49, 9.32, 22.62], [7.24, 0.87, 22.62], [9.82, 3.5, 22.85], [8.0, 6.69, 22.85], [5.49, 6.68, 25.51], [7.23, 3.51, 25.51], [9.75, 0.87, 25.68], [8.02, 9.28, 25.71], [6.36, 5.09, 27.03], [8.68, 2.54, 27.14], [9.14, 7.62, 27.14], [6.36, 0.01, 27.3], [9.83, 4.18, 28.55], [8.09, 5.94, 28.6], [5.41, 8.66, 28.81], [7.31, 1.53, 28.81], [8.32, 0.4, 42.77], [7.93, 2.37, 41.86], [9.1, 1.58, 40.17], [8.71, 3.54, 39.29], [8.32, 0.41, 37.57], [7.93, 2.37, 36.69], [9.1, 1.58, 34.97], [8.71, 3.54, 34.1], [9.89, 2.76, 32.33], [7.93, 2.38, 31.71], [6.75, 8.24, 42.77], [6.36, 0.02, 41.86], [7.53, 9.42, 40.17], [7.14, 1.19, 39.29], [6.75, 8.24, 37.57], [6.36, 0.02, 36.69], [7.54, 9.42, 34.97], [7.15, 1.19, 34.1], [8.32, 0.41, 32.32], [6.36, 0.01, 31.7], [7.54, 4.32, 42.77], [7.14, 6.29, 41.86], [8.32, 5.5, 40.17], [7.93, 7.46, 39.29], [7.54, 4.33, 37.57], [7.14, 6.29, 36.69], [8.32, 5.5, 34.98], [7.92, 7.46, 34.1], [9.1, 6.68, 32.33], [7.13, 6.28, 31.7], [5.97, 1.97, 42.77], [5.58, 3.93, 41.86], [6.75, 3.15, 40.17], [6.36, 5.11, 39.29], [5.97, 1.97, 37.57], [5.58, 3.93, 36.69], [6.75, 3.15, 34.98], [6.36, 5.11, 34.11], [7.53, 4.33, 32.35], [5.58, 3.93, 31.7], [4.4, 9.81, 42.77], [4.01, 1.58, 41.86], [5.18, 0.8, 40.17], [4.79, 2.76, 39.29], [4.4, 9.81, 37.57], [4.01, 1.58, 36.69], [5.19, 0.8, 34.97], [4.8, 2.76, 34.1], [5.97, 1.97, 32.34], [4.02, 1.58, 31.69], [2.84, 7.46, 42.77], [2.44, 9.42, 41.86], [3.62, 8.64, 40.17], [3.23, 0.41, 39.29], [2.84, 7.46, 37.57], [2.45, 9.42, 36.69], [3.62, 8.63, 34.97], [3.23, 0.4, 34.09], [4.4, 9.81, 32.32], [2.44, 9.41, 31.69], [5.19, 5.89, 42.77], [4.79, 7.85, 41.86], [5.97, 7.07, 40.17], [5.58, 9.03, 39.29], [5.19, 5.89, 37.57], [4.8, 7.85, 36.69], [5.97, 7.07, 34.98], [5.58, 9.03, 34.1], [6.75, 8.24, 32.34], [4.79, 7.84, 31.71], [3.62, 3.54, 42.77], [3.23, 5.5, 41.86], [4.4, 4.72, 40.17], [4.01, 6.68, 39.29], [3.62, 3.54, 37.57], [3.23, 5.5, 36.69], [4.4, 4.71, 34.98], [4.01, 6.67, 34.1], [5.18, 5.89, 32.35], [3.23, 5.49, 31.7], [2.06, 1.19, 42.77], [1.66, 3.15, 41.86], [2.83, 2.37, 40.17], [2.44, 4.32, 39.29], [2.05, 1.19, 37.57], [1.66, 3.15, 36.69], [2.84, 2.36, 34.97], [2.44, 4.32, 34.1], [3.62, 3.54, 32.33], [1.66, 3.15, 31.69], [0.49, 9.03, 42.77], [0.09, 0.8, 41.86], [1.27, 0.01, 40.17], [0.88, 1.97, 39.29], [0.49, 9.03, 37.57], [0.1, 0.8, 36.69], [1.27, 0.01, 34.96], [0.88, 1.97, 34.09], [2.05, 1.19, 32.32], [0.09, 0.8, 31.68], [1.27, 5.11, 42.77], [0.88, 7.07, 41.86], [2.05, 6.28, 40.17], [1.66, 8.24, 39.29], [1.27, 5.11, 37.57], [0.88, 7.07, 36.69], [2.05, 6.28, 34.98], [1.66, 8.24, 34.09], [2.83, 7.46, 32.34], [0.87, 7.06, 31.69], [9.89, 2.76, 42.77], [9.49, 4.72, 41.86], [0.49, 3.93, 40.17], [0.09, 5.89, 39.29], [9.89, 2.76, 37.57], [9.49, 4.72, 36.69], [0.49, 3.93, 34.98], [0.09, 5.89, 34.1], [1.27, 5.11, 32.34], [9.49, 4.72, 31.7], [9.1, 6.67, 42.77], [8.71, 8.64, 41.86], [9.88, 7.85, 40.17], [9.49, 9.81, 39.29], [9.1, 6.68, 37.57], [8.71, 8.64, 36.69], [9.88, 7.85, 34.97], [9.49, 9.81, 34.09], [0.48, 9.03, 32.32], [8.7, 8.63, 31.69]], "relaxed_positions_A": [[4.74, 1.58, 7.63], [2.9, 8.61, 7.63], [0.4, 5.96, 7.91], [2.15, 4.23, 7.91], [3.82, 10.19, 9.11], [1.52, 7.64, 9.31], [1.03, 2.56, 9.31], [3.82, 5.1, 9.51], [0.41, 9.31, 10.71], [2.15, 0.88, 10.71], [4.72, 3.49, 10.99], [2.92, 6.7, 10.99], [0.36, 6.69, 13.61], [2.18, 3.5, 13.61], [4.69, 0.87, 13.84], [2.95, 9.32, 13.84], [1.27, 5.09, 15.1], [3.6, 2.55, 15.27], [4.04, 7.64, 15.27], [1.27, 0.0, 15.45], [4.69, 4.22, 16.7], [2.95, 5.97, 16.7], [0.36, 8.6, 16.93], [2.18, 1.59, 16.93], [4.73, 1.59, 19.53], [2.91, 8.6, 19.53], [0.4, 5.97, 19.77], [2.15, 4.22, 19.77], [3.82, 0.0, 21.02], [1.5, 7.64, 21.19], [1.05, 2.55, 21.19], [3.82, 5.09, 21.37], [0.4, 9.32, 22.62], [2.15, 0.87, 22.62], [4.73, 3.5, 22.85], [2.91, 6.69, 22.85], [0.35, 6.7, 25.39], [2.19, 3.49, 25.39], [4.7, 0.9, 25.67], [2.96, 9.34, 25.65], [1.27, 5.1, 26.85], [3.58, 2.57, 27.08], [4.04, 7.66, 27.07], [1.27, 0.0, 27.23], [4.66, 4.25, 28.5], [2.91, 5.99, 28.46], [0.42, 8.57, 28.72], [2.13, 1.62, 28.72], [9.83, 1.58, 7.63], [7.99, 8.61, 7.63], [5.49, 5.96, 7.91], [7.24, 4.23, 7.91], [8.91, 10.19, 9.11], [6.61, 7.64, 9.31], [6.12, 2.56, 9.31], [8.91, 5.1, 9.51], [5.5, 9.31, 10.71], [7.24, 0.88, 10.71], [9.81, 3.49, 10.99], [8.02, 6.7, 10.99], [5.46, 6.69, 13.61], [7.27, 3.5, 13.61], [9.78, 0.87, 13.84], [8.04, 9.32, 13.84], [6.36, 5.09, 15.1], [8.69, 2.55, 15.27], [9.13, 7.64, 15.27], [6.36, 0.0, 15.45], [9.78, 4.22, 16.7], [8.04, 5.97, 16.7], [5.46, 8.6, 16.93], [7.27, 1.59, 16.93], [9.82, 1.59, 19.53], [8.0, 8.6, 19.53], [5.49, 5.97, 19.77], [7.24, 4.22, 19.77], [8.91, 0.0, 21.02], [6.59, 7.64, 21.19], [6.14, 2.55, 21.19], [8.91, 5.09, 21.37], [5.49, 9.32, 22.62], [7.24, 0.87, 22.62], [9.82, 3.5, 22.85], [8.0, 6.69, 22.85], [5.5, 6.72, 25.44], [7.23, 3.47, 25.44], [9.76, 0.85, 25.65], [8.02, 9.3, 25.67], [6.36, 5.1, 26.92], [8.68, 2.53, 27.07], [9.14, 7.63, 27.08], [6.36, 0.0, 27.26], [9.81, 4.2, 28.46], [8.07, 5.94, 28.5], [5.4, 8.65, 28.77], [7.33, 1.54, 28.77], [8.32, 0.4, 42.83], [7.92, 2.37, 41.92], [9.1, 1.58, 40.23], [8.71, 3.54, 39.35], [8.32, 0.41, 37.63], [7.93, 2.37, 36.75], [9.1, 1.58, 35.02], [8.71, 3.54, 34.15], [9.88, 2.76, 32.38], [7.93, 2.38, 31.75], [6.75, 8.24, 42.83], [6.36, 0.01, 41.92], [7.53, 9.42, 40.23], [7.14, 1.19, 39.35], [6.75, 8.24, 37.63], [6.36, 0.01, 36.75], [7.53, 9.42, 35.02], [7.14, 1.19, 34.14], [8.32, 0.41, 32.37], [6.36, 0.01, 31.73], [7.54, 4.32, 42.83], [7.14, 6.28, 41.92], [8.32, 5.5, 40.23], [7.92, 7.46, 39.35], [7.53, 4.32, 37.63], [7.14, 6.28, 36.75], [8.32, 5.5, 35.03], [7.93, 7.46, 34.15], [9.1, 6.68, 32.39], [7.13, 6.28, 31.76], [5.97, 1.97, 42.83], [5.57, 3.93, 41.92], [6.75, 3.15, 40.23], [6.36, 5.11, 39.35], [5.97, 1.97, 37.63], [5.58, 3.93, 36.75], [6.75, 3.15, 35.03], [6.36, 5.11, 34.16], [7.53, 4.33, 32.4], [5.58, 3.93, 31.76], [4.4, 9.81, 42.83], [4.01, 1.58, 41.92], [5.18, 0.8, 40.23], [4.79, 2.76, 39.35], [4.4, 9.81, 37.63], [4.01, 1.58, 36.75], [5.18, 0.8, 35.02], [4.79, 2.76, 34.15], [5.97, 1.97, 32.38], [4.02, 1.59, 31.74], [2.84, 7.46, 42.83], [2.44, 9.42, 41.92], [3.62, 8.63, 40.23], [3.22, 0.41, 39.35], [2.83, 7.46, 37.63], [2.44, 9.42, 36.75], [3.62, 8.64, 35.02], [3.23, 0.41, 34.13], [4.4, 9.81, 32.37], [2.44, 9.41, 31.73], [5.19, 5.89, 42.83], [4.79, 7.85, 41.92], [5.97, 7.07, 40.23], [5.57, 9.03, 39.35], [5.18, 5.89, 37.63], [4.79, 7.85, 36.75], [5.97, 7.07, 35.03], [5.58, 9.03, 34.14], [6.75, 8.24, 32.38], [4.79, 7.84, 31.75], [3.62, 3.54, 42.83], [3.22, 5.5, 41.92], [4.4, 4.72, 40.23], [4.01, 6.68, 39.35], [3.62, 3.54, 37.63], [3.23, 5.5, 36.75], [4.4, 4.72, 35.03], [4.01, 6.68, 34.15], [5.19, 5.89, 32.4], [3.23, 5.49, 31.75], [2.05, 1.19, 42.83], [1.66, 3.15, 41.92], [2.83, 2.36, 40.23], [2.44, 4.32, 39.35], [2.05, 1.19, 37.63], [1.66, 3.15, 36.75], [2.83, 2.36, 35.02], [2.44, 4.32, 34.15], [3.62, 3.54, 32.39], [1.66, 3.16, 31.74], [0.49, 9.02, 42.83], [0.09, 0.8, 41.92], [1.27, 0.01, 40.23], [0.87, 1.97, 39.35], [0.48, 9.03, 37.63], [0.09, 0.8, 36.75], [1.27, 0.01, 35.01], [0.88, 1.97, 34.14], [2.05, 1.19, 32.36], [0.09, 0.8, 31.73], [1.27, 5.11, 42.83], [0.88, 7.07, 41.92], [2.05, 6.28, 40.23], [1.66, 8.24, 39.35], [1.27, 5.11, 37.63], [0.88, 7.07, 36.75], [2.05, 6.29, 35.02], [1.66, 8.24, 34.14], [2.83, 7.46, 32.38], [0.87, 7.06, 31.74], [9.89, 2.75, 42.83], [9.49, 4.72, 41.92], [0.48, 3.93, 40.23], [0.09, 5.89, 39.35], [9.88, 2.76, 37.63], [9.49, 4.72, 36.75], [0.49, 3.93, 35.02], [0.09, 5.89, 34.15], [1.27, 5.11, 32.39], [9.49, 4.72, 31.75], [9.1, 6.67, 42.83], [8.71, 8.64, 41.92], [9.88, 7.85, 40.23], [9.49, 9.81, 39.35], [9.1, 6.68, 37.63], [8.71, 8.64, 36.75], [9.88, 7.85, 35.02], [9.49, 9.81, 34.13], [0.48, 9.03, 32.36], [8.7, 8.63, 31.74]], "largest_force_eV_per_A": 0.02}, "notes_on_the_results": {"known_limit": "Against measurements of liquid metals on crystals with a gap, this method's works of separation did worse than predicting no change. They are those of ideal, clean faces, and can be many times the measured ones, above all on diamond, SiC and nitrides. "}, "run_times": ["structure search with the learned potential PET-MAD and D3 (226 atoms): 319 s on 16 vCPUs (Intel Xeon).", "r²SCAN+rVV10 potentials and edges of a bulk crystal in our DFT code (24 atoms): 32 s on 16 vCPUs (Intel Xeon).", "HSE06 band edges of a bulk crystal in our DFT code (24 atoms): 33 s on 60 vCPUs (Intel Xeon).", "r²SCAN+rVV10 relaxation of a slab in our DFT code, 3 runs (96 to 226 atoms): 59 to 1,268 s each on 16 vCPUs (Intel Xeon).", "r²SCAN+rVV10 single point of a slab in our DFT code (226 atoms): 498 s on 60 vCPUs (Intel Xeon).", "r²SCAN+rVV10 single point of a slab in our DFT code, 2 runs (96 to 130 atoms): 199 to 522 s each on 16 vCPUs (Intel Xeon)."]}